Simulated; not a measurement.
{"formula": "BaMo6Se6", "space_group": "P-6", "property": "orbital make-up of the electronic states", "method": {"name": "r²SCAN, with Löwdin's projections of the states", "program": "our DFT code", "known_error": "In our tests on 61 crystals, our DFT code and VASP agreed within 0.05 eV on a centre and 1 point on a share nine times in ten, but another choice of orbitals often changes a share by 10 to 60% of itself, and typically moves a centre by 0.1 eV, or by 0.3 for an early metal's d and 0.7 for a metal's p."}, "notes": ["Our DFT code projects the states on free atoms' orbitals, made orthogonal by Löwdin's method, and our own script averages over energy, so counts and shares are approximate.", "A shell's centre is the mean energy of the middle 80% of its filled states, over all its element's atoms, and its marks are the means around their 10% and 90% points. Its count includes its share of the bonds, so a formally empty shell has one too.", "Energies are from the Fermi level, and states are counted down to −17 eV. A shell may have gaps between its marks, so its centre is a mean and needn't be a level. Weight in a distant band can pull a mark far out, and the centre too.", "Densities of states are of both spins, and are converged to about 5%, except beside narrow peaks and in dips. Those at the Fermi level are averaged over about 0.1 eV, so beside a steep edge they take in its tail.", "The rest of the states lies in shells that aren't named, such as most elements' outer s, or in no orbital, as between the atoms. Most metals' empty p shells aren't projected on, so their neighbours' counts and shares take in part of that weight.", "The empty d shell of Ba is projected on for the shares, and not for the counts.", "The d shell of Ba is wide enough to take in part of the neighbours' states, so its weight at the Fermi level can be too high.", "These states are calculated without spin–orbit coupling, which would split Ba 5p and Se 4p."], "caution": "The crystal's structure or ground state is in some doubt; see the notes after the results.", "structure": {"cell": {"a": 9.003, "c": 4.493}, "sites": [["Ba", "1a", 0, 0, 0], ["Mo", "3j", 0.1831, 0.4853, 0], ["Mo", "3k", 0.1498, 0.6352, 0.5], ["Se", "3j", 0.3974, 0.3669, 0], ["Se", "3k", 0.0321, 0.3001, 0.5]], "relaxed_in": "r²SCAN", "starting_structure": "a guess, made by putting other elements into another crystal's structure, and relaxing or resizing it with learned potentials"}, "values": {"filled_shells": {"Ba 5p": {"electrons_per_atom": 6.0, "centre_eV": -14.43, "lower_mark_eV": -15.0, "upper_mark_eV": -13.7}, "Mo 4d": {"electrons_per_atom": 5.2, "centre_eV": -3.19, "lower_mark_eV": -6.0, "upper_mark_eV": -1.5}, "Se 4p": {"electrons_per_atom": 4.6, "centre_eV": -3.97, "lower_mark_eV": -5.8, "upper_mark_eV": -1.8}}, "states_at_the_fermi_level_per_eV_per_atom": 0.039, "mean_states_per_eV_per_atom_in_ranges_from_the_fermi_level": {"−1.5 to 0 eV": 0.22, "−0.3 to 0 eV": 0.055, "0 to 0.3 eV": 0.11, "0 to 1.5 eV": 0.63}, "shares_at_the_fermi_level_percent": {"Mo 4d": 78, "Se 4p": 13, "Ba 5d": 6, "the rest": 3}, "states_at_the_fermi_level_per_eV_per_atom_of_its_element": {"Ba 5d": 0.032, "Mo 4d": 0.066, "Se 4p": 0.011}}, "ground_state": {"method": "r²SCAN", "program": "our DFT code", "energy_above_hull_meV_per_atom": 0, "magnetic_order": "none"}, "notes_on_the_results": {"notes": ["Within 1.5 eV of the Fermi level the density of states, per eV and atom and averaged over about 0.1 eV, is highest (1.43) at +1.20 eV. It stays above half of that from +0.83 to +1.43 eV. Unaveraged, it is under 0.002, as in a gap or a very light band, from about −0.13 to +0.13 eV.", "The remaining notes are on the crystal's structure and ground state.", "The ground state's bands, in r²SCAN, touch or overlap only slightly, and that functional can close a real gap."]}, "run_times": {"this_property": ["Our DFT code, r²SCAN single point with density of states, 2 runs (13 atoms, 112 k-points, 1,215-point k-mesh for the density of states): 63 to 64 s each on 16 vCPUs (AMD EPYC).", "Of these, the runs added for the analysis of the shells (methods run: r²SCAN) used 17 vCPU-minutes.", "Of these, the runs added for the analysis of the Fermi level (methods run: r²SCAN) used 17 vCPU-minutes.", "A calculation may also rest on runs that weren't added for it."]}}